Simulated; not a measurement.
{"material": "Fm-3m LaSb(100) on P4₂/m PdS(001)", "family": "metals on semiconductors and insulators", "design": {"substrate": "PdS", "film": "LaSb", "fit": 1}, "method": "One abrupt interface between two stoichiometric slabs in vacuum, at 0 K, with the film strained to the substrate. Indices are on the axes of each space group's standard setting. Each crystal was relaxed beforehand in r²SCAN+rVV10 in VASP. The learned potential PET-MAD ranked its faces and endings, and with D3 chose the arrangement, and but for magnetic metals and some other magnets set the film's thinning and inner displacements and each slab's far face, which DFT holds as they are. r²SCAN+rVV10 in our DFT code (PAW, 480 eV, dipole correction) relaxed up to 6 Å on each side of the interface, and the same atoms of each slab alone, for up to three pairs of endings. The values are those of the pair with the highest work of separation less the cost of its two cuts, which is the potential's less what the bare slabs gain in DFT. Band edges are those of the unstrained bulk crystals in HSE06, plus any spin–orbit shift from r²SCAN in VASP, lined up by the atoms' potentials in each slab's middle, and followed to the interface along any field there.", "check_against_measurements": {"summary": "The barriers were compared with published measurements on 249 pairs, whatever face was measured and with a pair's two barriers related by its measured gap, and were 0.45 eV off for electrons and 0.53 for holes (root mean square), with the largest misses on wide gaps. Their differences between two substrates under one metal beat predicting none, though for electrons only narrowly without the gaps of over 5 eV, but those between two metals on one substrate didn't: they were 0.44 eV off against 0.38, though 70% of those measured at 0.2 eV or more had the right sign. The works were compared with those of 62 pairs, mostly from liquid drops on ceramics or glass and then raised by 28% (the median by which the solid metals' calculated surface energies exceed their liquids' measured surface tensions), and were 0.76 J/m² too high on average, most of all on nitrides, SiC and diamond, and their differences were worse than predicting none (1.04 against 0.54 J/m²). The dipole is unchecked. Where two metals' barriers were calculated to differ by 0.65 eV or more, the measured difference was typically a third of that, so a ranking of metals is the calculation's, and may not hold in real contacts. The 25 electron barriers that were calculated at 0.6 eV or less, with 1.5 eV or more for holes, were 0.5 eV too low on average. About a fifth of the library was added after this comparison: most of its magnets, ordered alloys and semimetals, every crystal of over 24 atoms, and those with Pr, Nd or a noble gas. Eleven electron barriers with those metals, seven of them Cr's, were then 0.77 eV off, or 0.43 without Cr on BN, which was 2.2 eV too low. Three more were stopped unfinished.", "properties": {"electron barrier": {"bar": "missed, with an error in a change of substrate of 0.63 eV, against a bar of 0.40 and 1.31 for predicting no change", "least_change_taken_as_resolved": "0.65 eV"}, "hole barrier": {"bar": "missed, with an error in a change of substrate of 0.80 eV, against a bar of 0.40 and 1.71 for predicting no change", "least_change_taken_as_resolved": "0.8 eV"}}, "failed": {"a barrier's change between two metals on one substrate": "an error of 0.44 eV, against a bar of 0.40 and 0.38 for predicting no change", "work of separation": "an error in a change of 1.04 J/m², against a bar of 0.45 and 0.54 for predicting no change"}}, "known_limit": "Against measurements of liquid metals on crystals with a gap, this method's works of separation did worse than predicting no change. They are those of ideal, clean faces, and can be many times the measured ones, above all on diamond, SiC and nitrides.", "warnings": ["Nothing tests how far the two crystals would react in time, or whether this interface could be grown. Other faces, endings or oxygen contents can give very different values."], "caution": "Some of these results are doubtful; see the notes after them.", "substrate": {"formula": "PdS", "space_group": "P4_2/m", "lattice_lengths_A": [6.448, 6.448, 6.615], "face": "(001)", "cells_in_the_ending": 2, "outer_planes_before_relaxing": "Pd₃, Pd₂S₈ at 1.7 Å", "on_the_relaxed_bare_face": "each element's outermost atom lies at a depth of 0.0 Å for Pd and 0.3 Å for S", "hse06_gap_eV": 0.88, "r2scan_rvv10_gap_without_spin_orbit_coupling_eV": 0.17, "spin_orbit_coupling_included": true, "bare_ionisation_energy_eV": 6.23, "bare_electron_affinity_eV": 5.35}, "film": {"formula": "LaSb", "space_group": "Fm-3m", "lattice_lengths_A": [6.539, 6.539, 6.539], "face": "(100)", "cells_in_the_ending": 1, "outer_planes_before_relaxing": "LaSb, LaSb at 3.3 Å", "on_the_relaxed_bare_face": "each element's outermost atom lies at a depth of 0.0 Å for Sb and 0.1 Å for La", "note": "The lattice lengths are the unstrained crystal's, and the bare levels the strained film's.", "bare_work_function_eV": 3.83}, "fit": "4 cells of LaSb(100) on 2 of PdS(001), with [01-1] along [110], in 83.1 Å² and 144 atoms; the film is strained by −1.4% and −1.4% in the plane and +0.5% along its normal", "values": {"electron_barrier_eV": -0.24, "hole_barrier_eV": 1.12, "work_of_separation_J_per_m2": 1.81, "shortest_distance_across_A": 2.55, "interface_dipole_eV": -1.28}, "standard_errors": {"electron_barrier_eV": 0.24, "hole_barrier_eV": 0.24, "interface_dipole_eV": 0.24}, "definitions": {"electron_barrier_eV": "The substrate's conduction edge less the Fermi level.", "hole_barrier_eV": "The Fermi level less the substrate's valence edge.", "work_of_separation_J_per_m2": "The energy to part the interface into two relaxed slabs, with the film still strained.", "shortest_distance_across_A": "The shortest distance between an atom of the substrate and one of the film.", "interface_dipole_eV": "How far joining raises the film's levels against the substrate's, from where a common vacuum level puts them.", "standard_errors": "Rough allowances for tied endings, a field in a slab, charge in r²SCAN's bands or a semimetal's gap on the k-mesh. They aren't statistical, and leave out the method's own error."}, "search": ["the learned potential PET-MAD, with D3's dispersion, relaxed 32 placings, and has a work of separation of 2.00 J/m² for this one", "PdS(001) is made neutral by a partly filled outer plane, and ends, before relaxing and in 2 cells of its face, in Pd₃, Pd₂S₈ at 1.7 Å", "LaSb ends, before relaxing and in one cell of its face, in LaSb, LaSb at 3.3 Å"], "other_endings": [], "bonding": "shortest distance across 2.55 Å (Sb–Pd, the film's atom first); contacts within 1.17 times their covalent radii and 0.7 Å of both atoms' shortest: Sb–Pd 4.8 per nm² at 2.55–2.80 Å, La–S 14.4 per nm² at 2.73–3.26 Å, La–Pd 8.4 per nm² at 2.84–3.46 Å", "structure": {"cell_A": [[6.448, 6.448, 0.0], [-6.448, 6.448, 0.0], [0.0, 0.0, 48.0]], "symbols": "Pd Pd Pd S S S S Pd Pd S S S S Pd Pd Pd Pd Pd Pd S S S S Pd Pd S S S S Pd Pd Pd Pd Pd Pd S S S S Pd Pd S S S S Pd Pd Pd Pd Pd Pd S S S S Pd Pd S S S S Pd Pd Pd Pd Pd Pd S S S S Pd Pd S S S S Pd Pd Pd Pd Pd Pd S S S S Pd Pd S S S S Pd Pd Pd Pd Pd Pd S S S S Pd Pd S S S S Pd Pd Pd La Sb La Sb La Sb La Sb La Sb La Sb La Sb La Sb La Sb La Sb La Sb La Sb La Sb La Sb La Sb La Sb", "substrate_atoms": 112, "positions_from_the_learned_potential_A": [[3.25, 3.26, 7.54], [-2.42, 5.81, 7.18], [-3.04, 3.17, 7.6], [2.31, 5.37, 7.77], [-1.88, 7.77, 8.05], [-4.46, 5.19, 7.9], [4.33, 7.51, 7.87], [-0.01, 0.05, 8.0], [0.21, 6.35, 7.94], [1.32, 1.99, 8.16], [-1.2, 10.93, 8.16], [1.33, 8.43, 8.17], [-0.84, 4.19, 7.61], [0.03, 9.65, 9.68], [3.51, 4.94, 9.74], [-3.45, 8.02, 9.8], [0.0, 3.24, 9.6], [-3.1, 4.89, 9.78], [3.01, 7.95, 9.78], [-1.2, 10.89, 11.24], [1.19, 2.03, 11.22], [-1.25, 4.44, 11.17], [1.23, 8.42, 11.25], [-6.44, 6.45, 11.41], [-0.01, 6.42, 11.38], [-1.98, 7.68, 11.56], [1.99, 5.21, 11.52], [4.48, 7.67, 11.56], [-4.46, 5.21, 11.57], [3.22, 6.45, 13.05], [1.66, 3.43, 13.05], [-1.66, 9.47, 13.05], [-3.22, 6.45, 13.05], [1.66, 9.87, 13.05], [-1.66, 3.02, 13.05], [1.98, 5.2, 14.56], [-1.98, 7.69, 14.56], [-4.46, 5.2, 14.56], [4.46, 7.69, 14.56], [0.0, 0.0, 14.7], [0.0, 6.45, 14.7], [1.25, 1.98, 14.84], [-1.25, 10.91, 14.84], [1.25, 8.43, 14.84], [-1.25, 4.46, 14.84], [-0.0, 9.67, 16.35], [3.43, 4.79, 16.35], [-3.43, 8.11, 16.35], [0.0, 3.22, 16.35], [-3.02, 4.79, 16.35], [3.02, 8.11, 16.35], [-1.25, 10.91, 17.87], [1.25, 1.98, 17.87], [-1.25, 4.46, 17.87], [1.25, 8.43, 17.87], [0.0, 0.0, 18.01], [0.0, 6.45, 18.01], [-1.98, 7.69, 18.15], [1.98, 5.2, 18.15], [4.46, 7.69, 18.15], [-4.46, 5.2, 18.15], [3.22, 6.45, 19.66], [1.66, 3.43, 19.66], [-1.66, 9.47, 19.66], [-3.22, 6.45, 19.66], [1.66, 9.87, 19.66], [-1.66, 3.02, 19.66], [1.98, 5.2, 21.18], [-1.98, 7.69, 21.18], [-4.46, 5.2, 21.18], [4.46, 7.69, 21.18], [0.0, 0.0, 21.32], [0.0, 6.45, 21.32], [1.25, 1.98, 21.45], [-1.25, 10.91, 21.45], [1.25, 8.43, 21.45], [-1.25, 4.46, 21.45], [-0.0, 9.67, 22.97], [3.43, 4.79, 22.97], [-3.43, 8.11, 22.97], [0.0, 3.22, 22.97], [-3.02, 4.79, 22.97], [3.02, 8.11, 22.97], [-1.25, 10.9, 24.49], [1.24, 1.98, 24.47], [-1.25, 4.45, 24.5], [1.24, 8.42, 24.45], [6.44, 6.45, 24.65], [-0.01, 6.44, 24.68], [-2.01, 7.67, 24.79], [2.0, 5.21, 24.79], [4.45, 7.69, 24.79], [-4.46, 5.23, 24.75], [3.22, 6.45, 26.33], [1.64, 3.39, 26.25], [-1.68, 9.46, 26.27], [-3.25, 6.43, 26.32], [1.64, 9.87, 26.18], [-1.64, 3.02, 26.3], [1.89, 5.12, 27.79], [-1.96, 7.75, 27.86], [-4.57, 5.08, 27.78], [4.54, 7.75, 27.87], [0.0, 12.85, 28.04], [-0.03, 6.44, 27.86], [1.31, 1.92, 28.06], [-1.31, 10.9, 28.14], [1.28, 8.38, 27.93], [-1.33, 4.49, 28.2], [-3.27, 8.85, 29.57], [0.91, 5.16, 30.08], [3.04, 8.77, 29.5], [0.77, 8.51, 40.65], [-2.46, 8.51, 40.82], [-2.46, 8.51, 37.51], [0.76, 8.51, 37.48], [0.84, 8.45, 34.25], [-2.39, 8.46, 34.28], [-0.14, 9.24, 30.08], [2.78, 9.7, 31.87], [-2.46, 5.29, 40.65], [0.77, 11.74, 40.82], [0.77, 11.73, 37.51], [-2.46, 5.28, 37.48], [-2.4, 5.22, 34.23], [0.79, 11.71, 34.35], [-3.12, 6.0, 29.88], [-0.37, 6.39, 31.94], [3.99, 5.29, 40.65], [0.77, 5.29, 40.82], [0.77, 5.28, 37.51], [3.99, 5.28, 37.48], [4.08, 5.19, 34.16], [0.79, 5.26, 34.38], [3.62, 5.97, 29.91], [0.19, 12.36, 31.57], [0.77, 2.06, 40.65], [3.99, 8.51, 40.82], [3.99, 8.51, 37.51], [0.76, 2.06, 37.48], [0.87, 1.97, 34.21], [4.09, 8.42, 34.2], [-0.31, 2.62, 30.14], [2.46, 3.54, 31.79]], "relaxed_positions_A": [[3.25, 3.26, 7.54], [-2.42, 5.81, 7.18], [-3.04, 3.17, 7.6], [2.31, 5.37, 7.77], [-1.88, 7.77, 8.05], [-4.46, 5.19, 7.9], [4.33, 7.51, 7.87], [-0.01, 0.05, 8.0], [0.21, 6.35, 7.94], [1.32, 1.99, 8.16], [-1.2, 10.93, 8.16], [1.33, 8.43, 8.17], [-0.84, 4.19, 7.61], [0.03, 9.65, 9.68], [3.51, 4.94, 9.74], [-3.45, 8.02, 9.8], [0.0, 3.24, 9.6], [-3.1, 4.89, 9.78], [3.01, 7.95, 9.78], [-1.2, 10.89, 11.24], [1.19, 2.03, 11.22], [-1.25, 4.44, 11.17], [1.23, 8.42, 11.25], [-6.44, 6.45, 11.41], [-0.01, 6.42, 11.38], [-1.98, 7.68, 11.56], [1.99, 5.21, 11.52], [4.48, 7.67, 11.56], [-4.46, 5.21, 11.57], [3.22, 6.45, 13.05], [1.66, 3.43, 13.05], [-1.66, 9.47, 13.05], [-3.22, 6.45, 13.05], [1.66, 9.87, 13.05], [-1.66, 3.02, 13.05], [1.98, 5.2, 14.56], [-1.98, 7.69, 14.56], [-4.46, 5.2, 14.56], [4.46, 7.69, 14.56], [0.0, 0.0, 14.7], [0.0, 6.45, 14.7], [1.25, 1.98, 14.84], [-1.25, 10.91, 14.84], [1.25, 8.43, 14.84], [-1.25, 4.46, 14.84], [0.0, 9.67, 16.35], [3.43, 4.79, 16.35], [-3.43, 8.11, 16.35], [0.0, 3.22, 16.35], [-3.02, 4.79, 16.35], [3.02, 8.11, 16.35], [-1.25, 10.91, 17.87], [1.25, 1.98, 17.87], [-1.25, 4.46, 17.87], [1.25, 8.43, 17.87], [0.0, 0.0, 18.01], [0.0, 6.45, 18.01], [-1.98, 7.69, 18.15], [1.98, 5.2, 18.15], [4.46, 7.69, 18.15], [-4.46, 5.2, 18.15], [3.22, 6.45, 19.66], [1.66, 3.43, 19.66], [-1.66, 9.47, 19.66], [-3.22, 6.45, 19.66], [1.66, 9.87, 19.66], [-1.66, 3.02, 19.66], [1.98, 5.2, 21.18], [-1.98, 7.69, 21.18], [-4.46, 5.2, 21.18], [4.46, 7.69, 21.18], [0.0, 0.0, 21.32], [0.0, 6.45, 21.32], [1.25, 1.98, 21.45], [-1.25, 10.91, 21.45], [1.25, 8.43, 21.45], [-1.25, 4.46, 21.45], [0.0, 9.67, 22.97], [3.43, 4.79, 22.97], [-3.43, 8.11, 22.97], [0.0, 3.22, 22.97], [-3.02, 4.79, 22.97], [3.02, 8.11, 22.97], [-1.26, 10.9, 24.49], [1.24, 1.97, 24.47], [-1.26, 4.46, 24.5], [1.24, 8.41, 24.45], [6.44, 6.45, 24.65], [-0.01, 6.44, 24.67], [-2.0, 7.68, 24.79], [2.0, 5.21, 24.78], [4.46, 7.69, 24.79], [-4.46, 5.22, 24.75], [3.22, 6.45, 26.33], [1.62, 3.4, 26.24], [-1.64, 9.46, 26.27], [-3.24, 6.43, 26.32], [1.61, 9.87, 26.19], [-1.64, 3.03, 26.29], [1.89, 5.13, 27.78], [-1.96, 7.74, 27.85], [-4.58, 5.11, 27.76], [4.51, 7.76, 27.86], [-0.01, 12.88, 27.92], [-0.03, 6.45, 27.83], [1.3, 1.94, 28.05], [-1.27, 10.9, 28.14], [1.27, 8.41, 27.96], [-1.32, 4.48, 28.19], [-3.24, 8.8, 29.6], [0.92, 5.21, 30.08], [3.07, 8.79, 29.55], [0.72, 8.53, 40.7], [-2.5, 8.53, 40.87], [-2.5, 8.53, 37.56], [0.72, 8.53, 37.54], [0.79, 8.45, 34.29], [-2.41, 8.45, 34.33], [-0.16, 9.19, 30.15], [2.75, 9.67, 31.92], [-2.5, 5.31, 40.7], [0.72, 11.76, 40.87], [0.72, 11.75, 37.56], [-2.51, 5.3, 37.54], [-2.46, 5.22, 34.27], [0.74, 11.71, 34.36], [-3.1, 5.96, 29.91], [-0.38, 6.33, 31.97], [3.95, 5.31, 40.7], [0.72, 5.31, 40.87], [0.72, 5.3, 37.56], [3.94, 5.3, 37.54], [4.01, 5.17, 34.2], [0.76, 5.25, 34.43], [3.65, 5.95, 29.91], [0.2, 12.35, 31.59], [0.72, 2.08, 40.7], [3.94, 8.53, 40.87], [3.95, 8.53, 37.56], [0.72, 2.08, 37.54], [0.86, 2.0, 34.23], [4.08, 8.41, 34.22], [-0.28, 2.62, 30.16], [2.45, 3.56, 31.75]], "largest_force_eV_per_A": 0.026}, "notes_on_the_results": {"warnings": ["Alone, the slab of PdS has states deep in its gap, as a face that isn't fully reconstructed does. Its bare levels, the dipole and the work may therefore be far from a real surface's, and so may the line-up where the crystals hardly bond.", "The Fermi level has reached r²SCAN's own conduction band, whose carriers hold it back, so the barriers are less sure. The edges are read just behind the relaxed atoms.", "A negative barrier's size isn't reliable, since the edges were corrected after the charge had settled, and the k-mesh misses the band's extremum. It means that there is little or no barrier, and that the other is about the gap.", "LaSb has few states at its Fermi level, which its faces, strain or doping can therefore move, and it's calculated without spin–orbit coupling. On this k-mesh its slab shows a gap of 0.16 eV, within which that level is unsure, and the standard errors allow half of it.", "The joined cell has rearranged, moving an atom of Pd in PdS by 2.2 Å and an atom of La in LaSb by 3.2 Å, and another search could end elsewhere.", "The crystals have begun to react or mix, and the values include that. These atoms have lost at least half of their shortest bonds to their own crystal, and are bonded to the other: 1 Pd of PdS (from S to Sb) and 1 La of LaSb (from Sb to S).", "Alone, the slab of PdS has rearranged, moving an atom of Pd by 2.1 Å. Its bare levels are that slab's, and the work is measured against it."]}, "run_times": ["structure search with the learned potential PET-MAD and D3 (144 atoms): 438 s on 16 vCPUs (Intel Xeon).", "r²SCAN+rVV10 potentials and edges of a bulk crystal in our DFT code (16 atoms): 8 s on 16 vCPUs (Intel Xeon).", "HSE06 band edges of a bulk crystal in our DFT code (16 atoms): 10 s on 16 vCPUs (AMD EPYC).", "r²SCAN+rVV10 relaxation of a slab in our DFT code, 3 runs (32 to 144 atoms): 44 to 280 s each on 16 vCPUs (AMD EPYC, Intel Xeon).", "r²SCAN+rVV10 single point of a slab in our DFT code, 2 runs (112 to 144 atoms): 151 to 527 s each on 60 vCPUs (AMD EPYC).", "r²SCAN+rVV10 single point of a slab in our DFT code (32 atoms): 131 s on 16 vCPUs (Intel Xeon)."]}